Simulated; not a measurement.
{"formula": "LaCu4Sb3", "space_group": "P4/mmm", "property": "plasma frequency and Fermi velocity", "method": {"name": "r²SCAN", "program": "The DFT code and BoltzTraP2 26.3.1", "known_error": "In our tests on 28 metals, its plasma frequencies missed the measured ones by 13% in the median and were mostly too high, most of all in the magnets Fe and FeSn, at 1.7 and 2.6 times the measured."}, "notes": ["BoltzTraP2 interpolated the bands from 1920 irreducible k-points. The sums over the Fermi surface are at 300 K, without spin–orbit coupling. The plasma frequency is Drude's, unscreened. All electrons are taken to have one mean free path λ, which isn't calculated. Correlations that make electrons heavier are left out."], "caution": "The crystal's structure or ground state is in some doubt; see the notes after the results.", "structure": {"cell": {"a": 4.549, "c": 7.971}, "sites": [["La", "1a", 0, 0, 0], ["Cu", "4i", 0, 0.5, 0.3319], ["Sb", "1b", 0, 0, 0.5], ["Sb", "2h", 0.5, 0.5, 0.1772]], "relaxed_in": "r²SCAN", "starting_structure": "a guess, made by putting other elements into a known structure and scaling its cell"}, "values": {"plasma_frequency_eV": 2.86, "rms_fermi_velocity_1e5_m_per_s": 5.89, "resistivity_times_mean_free_path_1e-16_ohm_m2": 38.2, "lowest_plasma_frequency_eV": 2.81, "highest_plasma_frequency_eV": 2.88, "resistivity_times_mean_free_path_along_best_axis_1e-16_ohm_m2": 37.9, "resistivity_times_mean_free_path_along_worst_axis_1e-16_ohm_m2": 38.9}, "ground_state": {"method": "r²SCAN", "program": "dft", "energy_above_hull_meV_per_atom": 131, "magnetic_order": "none"}, "notes_on_the_results": {"notes": ["The plasma frequency is 2.88 eV in the ab plane and 2.81 along c, with a root mean square of 2.86. On their own k-mesh, these sums have 0.19 states per eV and atom at the Fermi level.", "The resistivity times λ is 37.9 × 10⁻¹⁶ Ω m² in the ab plane and 38.9 along c, with a harmonic mean of 38.2.", "The remaining notes are on the crystal's structure and ground state.", "Another structure of this formula, one built by analogy with a form of LaCu₄P₃, in space group P4/nmm, lies 30 meV per atom below the crystal."]}, "run_times": {"this_property": ["r²SCAN single point with band energies, 2 runs (8 atoms, 294 k-points): 15 s (bands at 50 k-points) and 20 s (bands at 129 k-points) on 4 vCPUs (AMD EPYC).", "r²SCAN single point with band energies, 8 runs (8 atoms, 294 k-points): from 10 s (bands at 292 k-points) to 20 s (bands at 960 k-points) on 16 vCPUs (AMD EPYC), summing to 1.9 min.", "BoltzTraP2, band interpolation and Boltzmann transport, 5 runs (8 atoms, 4 bands): from 3 s (50 irreducible k-points) to 29 s (1,920 irreducible k-points) on 4 vCPUs (AMD EPYC), summing to 47 s.", "Together these used 35 vCPU-minutes."]}}